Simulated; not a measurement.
{"property": "cleavage with guests", "host": "RuAl", "host_structure": "B2", "plane": "(1 1 0)", "guest": "Si on Al sites", "coverage": "1.99 per nm², which is 1 in 4 of the plane's own cells", "series": ["The cleavage of B2 RuAl on (1 1 0), with guests on Al sites, 1 in 4 cells", "The cleavage of B2 RuAl on (1 1 0), with Si on Al sites"], "definition": "The guests lie in an ordered sheet at the cut. The work of separation is the energy to part the crystal at a cut, per unit area, and so is the sum of the two new faces' energies. The rigid one moves the two sides apart with no atom relaxed, and the traction is its slope with the opening. The relaxed work's change for each guest is the guest's energy on the new face less that in the crystal, which is the segregation energy in Rice and Wang's theory of embrittlement. A negative one weakens the crystal. The number of guests is fixed, as in a fast fracture, and every cell is neutral. The relaxed work takes them from their lowest form in the crystal to their lowest on a face, and the rigid one parts the crystal as it has relaxed around them. The rigid values are those of one cut. The cut one layer further along, or one that leaves the guests on the other half, can be weaker. Other defects of the same atoms in the crystal, such as an interstitial guest beside a vacancy, weren't searched, and may be lower. The z axis is the plane's normal, so a slab's upper face is (1 1 0).", "method": "r²SCAN in VASP 6.6.1 (a patched build), on 56 sites that are 14.8 Å thick, in a cell of 7.30 × 7.30 Å at 71°, with about 12.5 Å of vacuum once they're apart. The learned potential PET-MAD ranked the plane's cuts, of which r²SCAN's lowest was taken, and searched the clean faces for a reconstruction in this cell. It then relaxed the guest from the faces' outermost Al sites, and from each sort of Al site in the crystal, in 22 relaxations. r²SCAN relaxed the lowest forms, and every value and structure here is DFT's. In the crystal the plane's lattice and the cell's lean were held, and its height relaxed on the coarser mesh, so the traction at no opening isn't quite zero. The guest was given no moment of its own in its relaxations. In the guest's relaxations, the host's own atoms were given moments only on a face whose clean form has some. Proposed forms in which a layer peels off were left out, since in a metastable crystal they begin another phase. So were clean faces on which the search's heat or hard shakes had put an atom on another element's site, or sunk one metal below another, which takes diffusion. The slab's middle, with 8 of its atoms, was held as in the crystal. The rest was relaxed on 12 k-points, and the energy is on 32 k-points, with Methfessel–Paxton smearing of 0.2 eV and, where its faces differ, a dipole correction. A relaxation had that only if the slab has a gap and its two vacuum levels differ by over 1 eV. The closed cell has the same points in the plane, and its cut was opened by lengthening its third vector, with fewer points along that as it opens, which can move the curve's tail by up to 3% of the work. All values are from plane waves to 600 eV and the PAW datasets Ru_sv_GW, Al and Si. Stresses were corrected for the basis's Pulay stress. Moments, parallel on each face, were tried on any d elements among the atoms that lose bonds. A magnetic state is given if it's over 4 meV lower, so where moments are just setting in, a traction can be too high by a few per cent of the peak. PBEsol, RPBE and r²SCAN+rVV10 repeated the key energies, and the traction at r²SCAN's peak, as single points on its structures, strained to their own lattices, but for r²SCAN+rVV10, which is on r²SCAN's. The other functionals had the starting moments of r²SCAN's magnetic states, and tried no others. Bader's charges are from critic2. Neighbours are listed out to 3.15 Å, or to 1.22 times the nearest one's distance if that is more, and gaps are those on the k-mesh. There is no spin–orbit coupling, zero-point motion or temperature.", "known_errors": "Values of this sort haven't been checked against measurements. In a few tests, a finer k-mesh, a thicker slab or single points in a second code, our DFT code, moved a guest's change in the relaxed work by about 0.01 eV, or under 1% of its cell's work. A harder search of 9 random cases moved none by over 0.01 eV. Those forms are included, but a face, or a guest on a site, may have a lower one too. The changes in the rigid work and the traction depend far more on the guest's form, and on how it lies to the cut: with N in AlN, two equally low forms give the first as 0.0 and −1.0 eV. ", "doubts": ["Some of these results are doubtful; see the notes after them."], "change_in_the_relaxed_work_eV_per_guest": {"r2SCAN": -0.12, "PBEsol": -0.05, "RPBE": -0.12, "r2SCAN+rVV10": -0.1}, "agreement_on_that_change": "The methods agree on the sign. They span 0.07 eV, or 72% of their mean size.", "change_in_the_relaxed_work_percent": {"r2SCAN": -0.8, "PBEsol": -0.3, "RPBE": -0.9, "r2SCAN+rVV10": -0.6}, "change_in_the_rigid_work_eV_per_guest": {"r2SCAN": -0.01, "PBEsol": 0.07, "RPBE": -0.01, "r2SCAN+rVV10": 0.02}, "change_in_the_peak_traction_percent": {"r2SCAN": 0.5, "PBEsol": 1.1, "RPBE": 0.9, "r2SCAN+rVV10": 0.6}, "agreement_on_the_traction's_change": "Every method is within 1.5 percentage points of zero.", "relaxed_work_of_separation_J_per_m2": {"with_guests": {"r2SCAN": 4.83, "PBEsol": 5.05, "RPBE": 4.08, "r2SCAN+rVV10": 5.4}, "clean": {"r2SCAN": 4.87, "PBEsol": 5.06, "RPBE": 4.12, "r2SCAN+rVV10": 5.44}}, "peak_traction_GPa": {"with_guests": {"r2SCAN": 35.5, "PBEsol": 35.3, "RPBE": 30.3, "r2SCAN+rVV10": 36.9}, "clean": {"r2SCAN": 35.3, "PBEsol": 34.9, "RPBE": 30.1, "r2SCAN+rVV10": 36.6}}, "cut": {"bonds_broken_in_the_cell": "16 Ru–Al of 2.58 Å, 8 Ru–Ru of 2.98 Å, 8 Al–Al of 2.98 Å", "outermost_atoms": "4 Ru + 4 Al on both faces", "gap_between_its_atomic_planes_ang": 2.11}, "perfect_crystal_r2SCAN": {"space_group": "Pm-3m (221)", "conventional_cell_to_which_the_indices_refer": {"a_ang": 2.981}, "atoms": [{"element": "Ru", "neighbours_ang": "8 Al at 2.582, 6 Ru at 2.981", "bader_charge_e": -2.05}, {"element": "Al", "neighbours_ang": "8 Ru at 2.582, 6 Al at 2.981", "bader_charge_e": 2.05}]}, "guest_in_the_crystal_r2SCAN": {"distance_from_the_cut's_middle_ang": 1.05, "neighbours_ang": "8 Ru at 2.523, 4 Al at 3.013, 2 Al at 3.031", "bader_charge_e": 0.64, "expansion_along_the_normal_ang": -0.02, "starts_on_the_coarser_mesh": [{"start": "one of the search's", "ended": "as the one given"}], "structure": {"cell_ang": [[5.962, -4.216, 0.0], [5.962, 4.216, 0.0], [0.0, -2.108, 14.732]], "atoms_ang": ["Ru 0.006 2.107 1.048", "Al -1.490 0.024 1.076", "Ru 0.004 4.218 3.155", "Al -1.490 2.108 3.156", "Ru 0.000 6.324 5.257", "Al -1.490 4.216 5.260", "Ru 0.001 8.432 7.369", "Al -1.490 6.323 7.367", "Ru 0.004 10.542 9.473", "Al -1.490 8.431 9.471", "Ru -0.029 12.647 11.625", "Al -1.490 10.515 11.551", "Ru -0.030 14.706 13.679", "Ru 3.010 2.108 1.002", "Al 1.491 0.000 1.042", "Ru 2.977 4.213 3.155", "Al 1.497 2.108 3.144", "Ru 2.980 6.323 5.258", "Al 1.490 4.216 5.263", "Ru 2.981 8.431 7.370", "Al 1.490 6.323 7.364", "Ru 2.977 10.537 9.472", "Al 1.497 8.431 9.484", "Ru 2.975 12.648 11.580", "Al 1.491 10.540 11.585", "Ru 3.011 14.804 13.680", "Al 1.541 12.647 13.679", "Ru 5.933 2.108 1.002", "Al 4.471 -0.025 1.076", "Ru 5.966 4.213 3.155", "Al 4.471 2.108 3.143", "Ru 5.963 6.323 5.258", "Al 4.471 4.216 5.261", "Ru 5.962 8.431 7.370", "Al 4.471 6.323 7.367", "Ru 5.966 10.537 9.472", "Al 4.471 8.431 9.484", "Ru 5.968 12.648 11.580", "Al 4.471 10.564 11.551", "Ru 5.932 14.804 13.680", "Al 4.471 12.647 13.679", "Ru 8.937 2.107 1.048", "Al 7.452 0.000 1.042", "Ru 8.939 4.218 3.155", "Al 7.446 2.108 3.144", "Ru 8.943 6.324 5.257", "Al 7.453 4.216 5.263", "Ru 8.942 8.432 7.369", "Al 7.453 6.323 7.364", "Ru 8.939 10.542 9.473", "Al 7.446 8.431 9.484", "Ru 8.972 12.647 11.625", "Al 7.452 10.540 11.585", "Ru 8.973 14.706 13.679", "Al 7.402 12.647 13.679", "Si -1.490 12.647 13.679"]}}, "guest_on_a_face_r2SCAN": {"face": "upper", "height_over_the_host's_outermost_atom_ang": -0.18, "neighbours_ang": "2 Ru at 2.442, 4 Ru at 2.492, 2 Al at 2.869, 2 Al at 3.064", "bader_charge_e": 0.5, "moment_muB": -0.01, "work_function_eV": {"upper_face": 4.77, "lower_face": 4.8}, "moment_muB_per_cell": 2.21, "starts_on_the_coarser_mesh": [{"start": "one of the search's", "ended": "as the one given"}], "structure": {"cell_ang": [[5.962, -4.216, 0.0], [5.962, 4.216, 0.0], [0.0, 0.0, 25.1]], "atoms_ang": ["Ru 0.000 2.107 6.253", "Al -1.490 -0.001 6.301", "Ru 0.001 4.215 8.378", "Al -1.490 2.108 8.349", "Ru 0.000 6.323 10.458", "Al -1.490 4.215 10.470", "Ru 0.001 8.431 12.574", "Al -1.490 6.323 12.574", "Ru 0.005 10.542 14.693", "Al -1.490 8.431 14.678", "Ru -0.007 12.646 16.776", "Al -1.490 10.527 16.783", "Ru -0.037 14.663 18.897", "Ru 2.982 2.107 6.253", "Al 1.491 -0.001 6.300", "Ru 2.981 4.215 8.377", "Al 1.491 2.107 8.349", "Ru 2.982 6.322 10.458", "Al 1.490 4.215 10.470", "Ru 2.981 8.431 12.574", "Al 1.491 6.323 12.574", "Ru 2.977 10.535 14.693", "Al 1.487 8.431 14.675", "Ru 2.982 12.646 16.772", "Al 1.491 10.539 16.822", "Ru 3.019 14.846 18.897", "Al 1.570 12.646 18.859", "Ru 5.962 2.107 6.253", "Al 4.472 -0.001 6.301", "Ru 5.963 4.215 8.377", "Al 4.472 2.107 8.349", "Ru 5.962 6.322 10.458", "Al 4.472 4.215 10.468", "Ru 5.962 8.431 12.574", "Al 4.472 6.323 12.574", "Ru 5.967 10.535 14.693", "Al 4.472 8.431 14.677", "Ru 5.962 12.646 16.772", "Al 4.472 10.550 16.783", "Ru 5.925 14.846 18.897", "Al 4.472 12.646 18.844", "Ru 8.944 2.107 6.253", "Al 7.453 -0.001 6.300", "Ru 8.943 4.215 8.378", "Al 7.453 2.107 8.349", "Ru 8.943 6.323 10.458", "Al 7.454 4.215 10.470", "Ru 8.943 8.431 12.574", "Al 7.453 6.323 12.574", "Ru 8.938 10.542 14.693", "Al 7.457 8.431 14.675", "Ru 8.951 12.646 16.776", "Al 7.453 10.539 16.822", "Ru 8.981 14.663 18.897", "Al 7.374 12.646 18.859", "Si -1.490 12.646 18.716"]}}, "clean_slab_r2SCAN": {"work_function_eV": 4.8, "moment_muB_per_cell": 2.61, "largest_move_from_the_crystal's_sites_ang": 0.04}, "rigid_opening_with_guests_r2SCAN": {"columns": ["opening_ang", "energy_J_per_m2", "traction_GPa", "largest_moment_muB"], "rows": ["0 | 0.0 | 0.11 | –", "0.25 | 0.399 | 27.8 | –", "0.45 | 1.04 | 35.0 | –", "0.52 | 1.286 | 35.5 | –", "0.65 | 1.739 | 34.3 | 0.3", "0.9 | 2.535 | 29.1 | 0.37", "1.4 | 3.662 | 16.7 | 0.4", "2.2 | 4.491 | 5.84 | 0.38", "apart | 4.873 | – | 0.38"]}, "rigid_opening_clean_r2SCAN": {"columns": ["opening_ang", "energy_J_per_m2", "traction_GPa", "largest_moment_muB"], "rows": ["0 | 0.0 | 0.04 | –", "0.25 | 0.389 | 27.1 | –", "0.45 | 1.019 | 34.6 | –", "0.53 | 1.299 | 35.3 | –", "0.65 | 1.712 | 34.2 | 0.27", "0.9 | 2.511 | 29.4 | 0.34", "1.4 | 3.653 | 16.9 | 0.35", "2.2 | 4.492 | 5.88 | 0.33", "apart | 4.876 | – | 0.32"]}, "notes_on_the_results": {"doubts": ["From either of two starts, a single point for PBEsol's value kept under half the moments of the state that it repeats, so it may be another magnetic state's.", "From either of two starts, a single point for RPBE's value kept under half the moments of the state that it repeats, so it may be another magnetic state's.", "A trial of moments didn't converge, so a lower magnetic state may have been missed.", "r²SCAN gave the host's atoms at the faces moments of up to 0.38 μB, though the crystal isn't a magnet. It tends to overstate metals' magnetism."]}, "run_times": ["r²SCAN relaxation of the crystal, in VASP (2 atoms): 242 s on 16 vCPUs (AMD EPYC).", "a search of cuts and their faces on the learned potential PET-MAD (14 atoms): 96 s on 16 vCPUs (AMD EPYC).", "r²SCAN relaxation of a slab, in VASP, 2 runs (14 atoms): 678 to 755 s each on 16 vCPUs (AMD EPYC, Intel Xeon).", "r²SCAN relaxation of a slab, from a shake, in VASP (14 atoms): 1,520 s on 16 vCPUs (AMD EPYC).", "a search of faces in a wider cell on the learned potential PET-MAD (56 atoms): 302 s on 16 vCPUs (AMD EPYC).", "r²SCAN relaxation of a slab, in VASP, 2 runs (56 atoms): 4,438 to 4,901 s each on 32 vCPUs (AMD EPYC, Intel Xeon).", "r²SCAN relaxation of a slab, from a shake, in VASP (56 atoms): 13,866 s on 32 vCPUs (AMD EPYC).", "a search of a guest's sites on the learned potential PET-MAD (56 atoms): 80 s on 16 vCPUs (AMD EPYC).", "r²SCAN single point of the closed cell, in VASP, 3 runs (56 atoms): 1,090 to 2,026 s each on 32 vCPUs (AMD EPYC).", "r²SCAN single point of a slab, in VASP, 5 runs (56 atoms): 4,129 to 11,036 s each on 32 vCPUs (AMD EPYC, Intel Xeon).", "r²SCAN single point of a partly opened cut, in VASP, 14 runs (56 atoms): 1,548 to 28,813 s each on 32 vCPUs (AMD EPYC, Intel Xeon).", "PBEsol relaxation of the crystal, in VASP (2 atoms): 28 s on 16 vCPUs (AMD EPYC).", "PBEsol single point of the closed cell, in VASP, 2 runs (56 atoms): 920 to 1,121 s each on 32 vCPUs (AMD EPYC, Intel Xeon).", "PBEsol single point of a slab, in VASP, 8 runs (56 atoms): 2,849 to 6,244 s each on 32 vCPUs (AMD EPYC, Intel Xeon).", "PBEsol single point of a partly opened cut, in VASP, 2 runs (56 atoms): 1,486 to 1,729 s each on 32 vCPUs (AMD EPYC).", "RPBE relaxation of the crystal, in VASP (2 atoms): 31 s on 16 vCPUs (AMD EPYC).", "RPBE single point of the closed cell, in VASP, 2 runs (56 atoms): 760 to 2,694 s each on 32 vCPUs (Intel Xeon).", "RPBE single point of a slab, in VASP, 8 runs (56 atoms): 4,161 to 8,494 s each on 32 vCPUs (AMD EPYC, Intel Xeon).", "RPBE single point of a partly opened cut, in VASP, 2 runs (56 atoms): 1,496 to 1,834 s each on 32 vCPUs (AMD EPYC).", "r²SCAN+rVV10 single point of the closed cell, in VASP, 2 runs (56 atoms): 1,578 to 1,974 s each on 32 vCPUs (AMD EPYC, Intel Xeon).", "r²SCAN+rVV10 single point of a slab, in VASP, 5 runs (56 atoms): 3,779 to 12,463 s each on 32 vCPUs (AMD EPYC, Intel Xeon).", "r²SCAN+rVV10 single point of a partly opened cut, in VASP, 2 runs (56 atoms): 1,692 to 1,938 s each on 32 vCPUs (Intel Xeon).", "r²SCAN relaxation of the crystal with its guest, in VASP (56 atoms): 2,569 s on 32 vCPUs (AMD EPYC)."]}